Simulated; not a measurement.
{"series": "Selective deposition: each precursor on a layer of PhNMe₂ [N,N-dimethylaniline] on bare Mo(110)", "what_changes": "the precursor", "about": "These values are gathered from the members' own records, and the series may have further members that aren't given here. A pair of members is compared in the methods that have both. The methods disagree on it if two put it in opposite orders, each by more than any stated margin, and it's otherwise too close to tell if one is within that margin. Signs are counted likewise. A percentage is null where the mean size is within the margin. Agreement between methods doesn't show that they're right.", "quantities": [{"quantity": "the whole precursor's adsorption energy on the full layer, in eV", "methods_and_checks": ["Plane-wave PAW DFT on slabs in the DFT code. Learned potentials proposed the structures, r²SCAN+rVV10 converged them, and any other method is a single point on those. Energies have no zero-point terms. Each member has the fastest of its searched reactions, by transition-state theory at 250 °C and 10 Pa, so the sort can change along the series. A product can fall back until its by-product leaves, or until a further step uses it up, which is assumed to take a second. An H atom that splits off an arriving molecule on a metal is assumed not to return. The layer is one packing in a small periodic cell, on an ideal slab, and a missing molecule repeats in every cell. A real layer has a range of gaps, and boundaries and dirt, and can spread aside to make room. A co-reactant can also change it, as by hydrolysing a silane's remaining ligands. So these numbers don't say whether a real film grows. No barrier in a layer has been checked against a measurement. Forty cases on layers were searched again, from another seed and with twice the effort. In r²SCAN+rVV10, 76 bound states moved by 0.06 eV on average (5% of the binding), and three were lower by 0.2 to 0.9 eV. 126 reactions' tops moved by 0.15 eV (13% of their mean distance from the gas's level): 12 were lower by 0.2 to 1.3 eV, and 14 higher by 0.2 to 1.0. So the fastest rate at 250 °C moved over a hundredfold on 17 of 75 faces. Both searches share their potentials and their rules for sites, and can miss the same path. These are calculated steps on ideal slabs, and no forecast of whether or where a film grows, even where the methods agree. A rule that we built on such steps called 22 of 50 published cases of selective deposition rightly (44%), where always saying “no selectivity” gets 25."], "members": [{"member": "Mo(CO)₆ [hexacarbonylmolybdenum]", "r²SCAN+rVV10": -0.62, "rev-vdW-DF2": -0.5, "optB88-vdW": -0.71}, {"member": "MoCl₅ [molybdenum pentachloride]", "r²SCAN+rVV10": -3.25, "rev-vdW-DF2": -2.36, "optB88-vdW": -2.56}, {"member": "MoO₂Cl₂ [dichlorodioxomolybdenum]", "r²SCAN+rVV10": -3.22, "rev-vdW-DF2": -2.65, "optB88-vdW": -2.75}], "agreement": {"margin": 0.1, "all methods": {"on_each_member's_sign": {"agree": 3, "disagree": 0}, "on_each_pair's_order": {"agree": 2, "disagree": 0, "too_close_to_tell": 1}}, "rev-vdW-DF2 against r²SCAN+rVV10": {"on_each_member's_sign": {"agree": 3, "disagree": 0}, "on_each_pair's_order": {"agree": 2, "disagree": 0, "too_close_to_tell": 1}, "mean_difference": 0.527, "mean_absolute_difference_as_percent_of_the_mean_size": 22.3, "mean_absolute_difference_in_changes_between_members_as_percent_of_their_mean_size": 29.3}, "optB88-vdW against r²SCAN+rVV10": {"on_each_member's_sign": {"agree": 3, "disagree": 0}, "on_each_pair's_order": {"agree": 2, "disagree": 0, "too_close_to_tell": 1}, "mean_difference": 0.357, "mean_absolute_difference_as_percent_of_the_mean_size": 17.6, "mean_absolute_difference_in_changes_between_members_as_percent_of_their_mean_size": 29.7}}}, {"quantity": "the energy of the fastest reaction's top on the full layer, from the reactants, in eV"}, {"quantity": "the whole precursor's adsorption energy on the layer with one molecule missing, in eV", "methods_and_checks": ["Plane-wave PAW DFT on slabs in the DFT code. Learned potentials proposed the structures, r²SCAN+rVV10 converged them, and any other method is a single point on those. Energies have no zero-point terms. Each member has the fastest of its searched reactions, by transition-state theory at 250 °C and 10 Pa, so the sort can change along the series. A product can fall back until its by-product leaves, or until a further step uses it up, which is assumed to take a second. An H atom that splits off an arriving molecule on a metal is assumed not to return. The layer is one packing in a small periodic cell, on an ideal slab, and a missing molecule repeats in every cell. A real layer has a range of gaps, and boundaries and dirt, and can spread aside to make room. A co-reactant can also change it, as by hydrolysing a silane's remaining ligands. So these numbers don't say whether a real film grows. No barrier in a layer has been checked against a measurement. Forty cases on layers were searched again, from another seed and with twice the effort. In r²SCAN+rVV10, 76 bound states moved by 0.06 eV on average (5% of the binding), and three were lower by 0.2 to 0.9 eV. 126 reactions' tops moved by 0.15 eV (13% of their mean distance from the gas's level): 12 were lower by 0.2 to 1.3 eV, and 14 higher by 0.2 to 1.0. So the fastest rate at 250 °C moved over a hundredfold on 17 of 75 faces. Both searches share their potentials and their rules for sites, and can miss the same path. These are calculated steps on ideal slabs, and no forecast of whether or where a film grows, even where the methods agree. A rule that we built on such steps called 22 of 50 published cases of selective deposition rightly (44%), where always saying “no selectivity” gets 25."], "members": [{"member": "Mo(CO)₆ [hexacarbonylmolybdenum]", "r²SCAN+rVV10": -5.54, "rev-vdW-DF2": -5.01, "optB88-vdW": -4.8}, {"member": "MoCl₅ [molybdenum pentachloride]", "r²SCAN+rVV10": -6.77, "rev-vdW-DF2": -6.14, "optB88-vdW": -6.14}, {"member": "MoO₂Cl₂ [dichlorodioxomolybdenum]", "r²SCAN+rVV10": -4.74, "rev-vdW-DF2": -4.22, "optB88-vdW": -4.27}], "agreement": {"margin": 0.1, "all methods": {"on_each_member's_sign": {"agree": 3, "disagree": 0}, "on_each_pair's_order": {"agree": 3, "disagree": 0}}, "rev-vdW-DF2 against r²SCAN+rVV10": {"on_each_member's_sign": {"agree": 3, "disagree": 0}, "on_each_pair's_order": {"agree": 3, "disagree": 0}, "mean_difference": 0.56, "mean_absolute_difference_as_percent_of_the_mean_size": 9.9, "mean_absolute_difference_in_changes_between_members_as_percent_of_their_mean_size": 5.4}, "optB88-vdW against r²SCAN+rVV10": {"on_each_member's_sign": {"agree": 3, "disagree": 0}, "on_each_pair's_order": {"agree": 3, "disagree": 0}, "mean_difference": 0.613, "mean_absolute_difference_as_percent_of_the_mean_size": 10.8, "mean_absolute_difference_in_changes_between_members_as_percent_of_their_mean_size": 13.3}}}]}